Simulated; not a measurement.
{"material": "P4₁2₁2 TeO₂(101) on P4₂/mbc SeO₂(100)", "family": "junctions of semiconductors and insulators", "design": {"substrate": "SeO2", "film": "TeO2", "fit": 1}, "method": "One abrupt interface between two stoichiometric slabs in vacuum, at 0 K, with the film strained to the substrate. Indices are on the axes of each space group's standard setting. Each crystal was relaxed beforehand in r²SCAN+rVV10 in VASP. The learned potential PET-MAD ranked its faces and endings, and with D3 chose the arrangement, and but for magnetic metals and some other magnets set the film's thinning and inner displacements and each slab's far face, which DFT holds as they are. r²SCAN+rVV10 in our DFT code (PAW, 480 eV, dipole correction) relaxed up to 6 Å on each side of the interface, and the same atoms of each slab alone, for up to three pairs of endings. The values are those of the pair with the highest work of separation less the cost of its two cuts, which is the potential's less what the bare slabs gain in DFT. Band edges are those of the unstrained bulk crystals in HSE06, plus any spin–orbit shift from r²SCAN in VASP, lined up by the atoms' potentials in each slab's middle, and followed to the interface along any field there.", "check_against_measurements": {"summary": "The valence offsets were compared with published measurements on 103 pairs, whatever face was measured, and the conduction offsets on 40, many of them derived from measured gaps. They were 0.91 and 0.93 eV off (root mean square). Half of the valence offsets were within 0.38 eV, but 19 missed by over 1 eV, and the worst by 3.9 eV. Sorted afterwards, those with a face that is said to be made neutral by a partly filled plane, or with a warning of a field, did no better than predicting no change, and those with a gap of over 6 eV were about 1.2 eV off. The work and the dipole are unchecked. About a fifth of the library was added after this comparison: most of its magnets, ordered alloys and semimetals, every crystal of over 24 atoms, and those with Pr, Nd or a noble gas.", "properties": {"valence offset": {"bar": "missed, with a mean error in a change of 0.92 eV, against a bar of 0.35 and 1.76 for predicting no change", "least_change_taken_as_resolved": "0.95 eV"}, "conduction offset": {"bar": "missed, with a mean error in a change of 0.70 eV, against a bar of 0.35 and 1.42 for predicting no change", "least_change_taken_as_resolved": "0.95 eV"}}}, "warnings": ["Nothing tests how far the two crystals would react in time, or whether this interface could be grown. Other faces, endings or oxygen contents can give very different values."], "caution": "Some of these results are doubtful; see the notes after them.", "substrate": {"formula": "SeO2", "space_group": "P4_2/mbc", "lattice_lengths_A": [8.244, 8.244, 5.059], "face": "(100)", "cells_in_the_ending": 1, "outer_planes_before_relaxing": "O, SeO₂ at 1.6 Å, SeO at 2.1 Å, SeO at 3.1 Å", "on_the_relaxed_bare_face": "each element's outermost atom lies at a depth of 0.0 Å for O and 1.6 Å for Se", "hse06_gap_eV": 5.02, "r2scan_rvv10_gap_without_spin_orbit_coupling_eV": 4.0, "spin_orbit_coupling_included": true, "bare_ionisation_energy_eV": 9.13, "bare_electron_affinity_eV": 4.11}, "film": {"formula": "TeO2", "space_group": "P4_12_12", "lattice_lengths_A": [4.776, 4.776, 7.6], "face": "(101)", "cells_in_the_ending": 1, "outer_planes_before_relaxing": "TeO₂, TeO at 0.9 Å, O at 1.2 Å, TeO at 1.7 Å", "on_the_relaxed_bare_face": "each element's outermost atom lies at a depth of 0.0 Å for O and 0.1 Å for Te", "note": "The lattice lengths are the unstrained crystal's, and the bare levels the strained film's.", "hse06_gap_eV": 4.13, "r2scan_rvv10_gap_without_spin_orbit_coupling_eV": 3.46, "spin_orbit_coupling_included": true, "bare_ionisation_energy_eV": 7.05, "bare_electron_affinity_eV": 2.92}, "fit": "2 cells of TeO₂(101) on 2 of SeO₂(100), with [010] along [01-1], in 83.4 Å² and 240 atoms; the film is strained by +2.3% and −4.9% in the plane and +0.7% along its normal", "values": {"valence_offset_eV": 2.31, "conduction_offset_eV": 1.42, "work_of_separation_J_per_m2": 0.23, "shortest_distance_across_A": 2.55, "interface_dipole_eV": 0.23, "alignment": "staggered (type II), with the lower conduction edge in SeO₂ and the higher valence edge in TeO₂"}, "standard_errors": {}, "definitions": {"valence_offset_eV": "The film's valence edge less the substrate's.", "conduction_offset_eV": "The film's conduction edge less the substrate's.", "work_of_separation_J_per_m2": "The energy to part the interface into two relaxed slabs, with the film still strained.", "shortest_distance_across_A": "The shortest distance between an atom of the substrate and one of the film.", "interface_dipole_eV": "How far joining raises the film's levels against the substrate's, from where a common vacuum level puts them."}, "search": ["the learned potential PET-MAD, with D3's dispersion, relaxed 32 placings, and has a work of separation of 0.40 J/m² for this one", "SeO₂ ends, before relaxing and in one cell of its face, in O, SeO₂ at 1.6 Å, SeO at 2.1 Å, SeO at 3.1 Å", "TeO₂ ends, before relaxing and in one cell of its face, in TeO₂, TeO at 0.9 Å, O at 1.2 Å, TeO at 1.7 Å", "TeO₂ is chiral, and the search may have laid it in either hand"], "other_endings": [], "bonding": "shortest distance across 2.55 Å (Te–O, the film's atom first); contacts within 1.17 times their covalent radii and 0.7 Å of both atoms' shortest: none", "structure": {"cell_A": [[5.059, 8.244, 0.0], [-5.059, 8.244, 0.0], [0.0, 0.0, 56.0]], "symbols": "O Se O O O Se Se O O O Se O O Se O O O Se Se O O O Se O O Se O O O Se Se O O O Se O O Se O O O Se Se O O O Se O O Se O O O Se Se O O O Se O O Se O O O Se Se O O O Se O O Se O O O Se Se O O O Se O O Se O O O Se Se O O O Se O O Se O O O Se Se O O O Se O O Se O O O Se Se O O O Se O Te O O O Te O O Te O O O Te Te O O O Te O O Te O O O Te Te O O O Te O O Te O O O Te Te O O O Te O O Te O O O Te Te O O O Te O O Te O O O Te Te O O O Te O O Te O O O Te Te O O O Te O O Te O O O Te Te O O O Te O O Te O O O Te Te O O O Te O O Te O O O Te Te O O O Te O O Te O O O Te", "substrate_atoms": 120, "positions_from_the_learned_potential_A": [[-0.02, 2.52, 6.92], [-0.01, 2.3, 8.49], [-3.81, 9.2, 8.68], [-1.26, 9.2, 8.69], [-2.52, 11.93, 8.85], [2.53, 5.26, 9.21], [-2.54, 9.31, 9.92], [2.51, 7.72, 10.38], [-1.25, 13.5, 10.47], [1.21, 5.24, 10.42], [-0.01, 6.59, 10.6], [-0.0, 1.47, 11.26], [0.01, 6.76, 12.21], [-0.0, 1.72, 12.87], [1.27, 3.01, 12.93], [-1.27, 11.26, 12.93], [-2.53, 8.75, 13.22], [2.53, 7.13, 13.5], [-2.53, 11.25, 14.22], [2.53, 4.62, 14.5], [3.79, 7.11, 14.79], [1.26, 7.11, 14.79], [-0.0, 5.82, 14.81], [-0.0, 2.7, 15.42], [0.0, 5.54, 16.42], [-0.0, 2.42, 17.04], [-3.79, 9.37, 17.05], [-1.26, 9.37, 17.05], [-2.53, 11.86, 17.34], [2.53, 5.24, 17.62], [-2.53, 9.36, 18.34], [2.53, 7.74, 18.63], [-1.26, 13.5, 18.91], [1.26, 5.25, 18.91], [-0.0, 6.54, 18.93], [0.0, 1.42, 19.54], [0.0, 6.83, 20.55], [0.0, 1.7, 21.16], [1.26, 2.99, 21.17], [-1.26, 11.24, 21.17], [-2.53, 8.75, 21.46], [2.53, 7.13, 21.74], [-2.53, 11.25, 22.46], [2.53, 4.61, 22.78], [3.79, 7.12, 23.05], [1.27, 7.13, 23.05], [0.0, 5.85, 23.07], [0.03, 2.58, 23.87], [0.01, 5.56, 24.68], [0.02, 2.49, 25.47], [-3.83, 9.4, 25.73], [-1.24, 9.44, 25.61], [-2.49, 11.92, 25.68], [2.56, 5.28, 26.0], [-2.48, 9.4, 26.9], [2.41, 7.94, 27.28], [-1.28, 13.55, 27.31], [1.25, 5.23, 27.25], [-0.06, 6.47, 27.23], [-0.18, 6.65, 28.87], [-0.02, 10.77, 6.92], [-0.01, 10.55, 8.49], [1.25, 9.2, 8.68], [3.79, 9.2, 8.69], [2.54, 11.93, 8.85], [-2.53, 5.26, 9.21], [2.52, 9.31, 9.92], [-2.55, 7.72, 10.38], [-1.25, 5.26, 10.47], [1.21, 13.48, 10.42], [-0.01, 14.83, 10.6], [-0.0, 9.71, 11.26], [0.01, 15.0, 12.21], [-0.0, 9.97, 12.87], [1.27, 11.26, 12.93], [-1.27, 3.02, 12.93], [2.53, 8.75, 13.22], [-2.53, 7.13, 13.5], [2.53, 11.25, 14.22], [-2.53, 4.62, 14.5], [-1.26, 7.11, 14.79], [-3.79, 7.11, 14.79], [0.0, 14.07, 14.81], [0.0, 10.95, 15.42], [0.0, 13.78, 16.42], [0.0, 10.66, 17.04], [1.26, 9.37, 17.05], [3.79, 9.37, 17.05], [2.53, 11.86, 17.34], [-2.53, 5.24, 17.62], [2.53, 9.36, 18.34], [-2.53, 7.74, 18.63], [-1.26, 5.25, 18.91], [1.26, 13.5, 18.91], [-0.0, 14.79, 18.93], [-0.0, 9.66, 19.54], [-0.0, 15.07, 20.55], [-0.0, 9.95, 21.16], [1.26, 11.24, 21.17], [-1.26, 2.99, 21.17], [2.53, 8.75, 21.46], [-2.53, 7.13, 21.74], [2.53, 11.25, 22.46], [-2.53, 4.61, 22.77], [-1.27, 7.13, 23.05], [-3.79, 7.12, 23.06], [-0.01, 14.09, 23.07], [-0.05, 10.89, 23.78], [-0.0, 13.8, 24.68], [-0.02, 10.78, 25.39], [1.23, 9.45, 25.55], [3.82, 9.4, 25.7], [2.45, 11.9, 25.55], [-2.62, 5.26, 25.87], [2.46, 9.51, 26.83], [-2.45, 7.8, 27.16], [-1.27, 5.17, 27.11], [1.25, 13.5, 27.2], [0.02, 14.87, 27.27], [0.08, 15.3, 28.8], [3.29, 9.4, 49.05], [2.85, 4.96, 48.88], [-1.21, 5.43, 49.08], [-3.73, 6.54, 48.77], [2.05, 13.09, 48.36], [3.21, 7.81, 48.02], [0.76, 6.51, 47.52], [-1.62, 12.15, 47.42], [0.21, 12.55, 47.25], [3.3, 5.76, 46.28], [-2.39, 5.06, 46.57], [2.14, 7.22, 46.29], [-1.67, 6.54, 45.13], [0.96, 6.14, 44.92], [-3.48, 6.99, 44.79], [4.05, 7.64, 44.47], [-0.16, 14.21, 44.14], [-1.48, 5.07, 43.94], [1.19, 11.96, 43.45], [1.28, 5.23, 43.28], [3.16, 5.35, 43.09], [1.24, 7.08, 42.32], [0.52, 14.45, 42.39], [-2.57, 4.36, 42.24], [-3.84, 7.71, 41.04], [1.41, 11.41, 40.85], [4.47, 8.21, 40.76], [1.91, 8.81, 40.36], [2.75, 7.13, 40.07], [-3.63, 6.23, 39.87], [-0.96, 13.13, 39.38], [1.66, 10.52, 39.21], [1.01, 6.51, 39.01], [1.62, 12.37, 38.25], [3.43, 7.38, 38.31], [0.34, 13.77, 38.16], [4.13, 8.88, 36.96], [-0.74, 12.58, 36.78], [2.32, 9.37, 36.68], [-2.77, 5.85, 36.29], [-1.93, 4.17, 35.99], [4.34, 7.4, 35.8], [1.95, 6.05, 35.31], [-0.5, 11.69, 35.1], [1.39, 11.81, 34.96], [-0.49, 13.57, 34.2], [1.34, 8.55, 34.26], [3.26, 6.69, 34.06], [-0.48, 6.03, 32.99], [2.24, 5.49, 32.65], [-2.27, 6.54, 32.85], [0.3, 15.41, 32.15], [1.02, 13.68, 31.93], [2.17, 8.66, 31.79], [2.25, 11.28, 31.19], [2.62, 4.75, 30.92], [-0.56, 13.11, 30.79], [2.4, 6.62, 30.16], [-2.94, 5.58, 30.39], [1.12, 8.04, 30.19], [0.76, 5.28, 49.05], [0.32, 0.84, 48.88], [1.32, 9.55, 49.08], [-1.2, 10.66, 48.77], [-0.48, 8.97, 48.36], [0.68, 3.69, 48.02], [3.29, 10.63, 47.52], [-4.15, 8.03, 47.42], [-2.32, 8.42, 47.25], [0.77, 1.64, 46.28], [0.14, 9.18, 46.57], [-0.39, 3.1, 46.29], [0.86, 10.67, 45.13], [3.49, 10.26, 44.92], [-0.95, 11.11, 44.79], [1.52, 3.52, 44.47], [-2.69, 10.08, 44.14], [1.05, 9.19, 43.94], [-1.34, 7.84, 43.45], [3.81, 9.35, 43.28], [0.63, 1.22, 43.09], [-1.29, 2.96, 42.32], [-2.01, 10.33, 42.39], [-0.04, 8.48, 42.24], [-1.31, 11.83, 41.04], [-1.12, 7.29, 40.85], [1.94, 4.08, 40.76], [-0.62, 4.69, 40.36], [0.22, 3.01, 40.07], [-1.1, 10.36, 39.87], [-3.49, 9.01, 39.38], [-0.87, 6.4, 39.21], [3.54, 10.63, 39.01], [-0.91, 8.25, 38.25], [0.9, 3.26, 38.31], [-2.19, 9.65, 38.16], [1.6, 4.76, 36.96], [-3.27, 8.46, 36.78], [-0.2, 5.25, 36.68], [-0.24, 9.97, 36.29], [0.6, 8.3, 35.99], [1.81, 3.28, 35.8], [-0.58, 1.93, 35.31], [-3.02, 7.58, 35.09], [-1.11, 7.69, 34.96], [-3.02, 9.45, 34.19], [-1.24, 4.41, 34.24], [0.73, 2.57, 34.05], [2.0, 10.16, 32.96], [-0.28, 1.49, 32.61], [0.18, 10.57, 32.8], [-2.31, 11.25, 32.08], [-1.58, 9.51, 31.75], [-0.43, 4.56, 31.68], [-0.15, 7.27, 31.39], [-0.02, 0.68, 30.88], [-3.23, 9.09, 30.59], [-0.33, 2.45, 29.94], [-0.56, 9.67, 30.21], [-1.54, 4.02, 30.15]], "relaxed_positions_A": [[-0.02, 2.52, 6.92], [-0.01, 2.3, 8.49], [-3.81, 9.2, 8.68], [-1.26, 9.2, 8.69], [-2.52, 11.93, 8.85], [2.53, 5.26, 9.21], [-2.54, 9.31, 9.92], [2.51, 7.72, 10.38], [-1.25, 13.5, 10.47], [1.21, 5.24, 10.42], [-0.01, 6.59, 10.6], [-0.0, 1.47, 11.26], [0.01, 6.76, 12.21], [-0.0, 1.72, 12.87], [1.27, 3.01, 12.93], [-1.27, 11.26, 12.93], [-2.53, 8.75, 13.22], [2.53, 7.13, 13.5], [-2.53, 11.25, 14.22], [2.53, 4.62, 14.5], [3.79, 7.11, 14.79], [1.26, 7.11, 14.79], [0.0, 5.82, 14.81], [0.0, 2.7, 15.42], [0.0, 5.54, 16.42], [0.0, 2.42, 17.04], [-3.79, 9.37, 17.05], [-1.26, 9.37, 17.05], [-2.53, 11.86, 17.34], [2.53, 5.24, 17.62], [-2.53, 9.36, 18.34], [2.53, 7.74, 18.63], [-1.26, 13.5, 18.91], [1.26, 5.25, 18.91], [0.0, 6.54, 18.93], [0.0, 1.42, 19.54], [0.0, 6.83, 20.55], [0.0, 1.7, 21.16], [1.26, 2.99, 21.17], [-1.26, 11.24, 21.17], [-2.53, 8.75, 21.46], [2.53, 7.13, 21.74], [-2.53, 11.25, 22.46], [2.53, 4.61, 22.75], [3.79, 7.11, 23.03], [1.27, 7.11, 23.02], [0.01, 5.82, 23.03], [0.1, 2.58, 23.8], [0.01, 5.49, 24.62], [0.02, 2.47, 25.42], [-3.87, 9.36, 25.74], [-1.27, 9.41, 25.59], [-2.51, 11.84, 25.62], [2.53, 5.21, 25.98], [-2.49, 9.37, 26.9], [2.48, 7.84, 27.08], [-1.29, 13.45, 27.24], [1.22, 5.15, 27.19], [-0.09, 6.43, 27.2], [-0.23, 6.63, 28.78], [-0.02, 10.77, 6.92], [-0.01, 10.55, 8.49], [1.25, 9.2, 8.68], [3.79, 9.2, 8.69], [2.54, 11.93, 8.85], [-2.53, 5.26, 9.21], [2.52, 9.31, 9.92], [-2.55, 7.72, 10.38], [-1.25, 5.26, 10.47], [1.21, 13.48, 10.42], [-0.01, 14.83, 10.6], [-0.0, 9.71, 11.26], [0.01, 15.0, 12.21], [-0.0, 9.97, 12.87], [1.27, 11.26, 12.93], [-1.27, 3.02, 12.93], [2.53, 8.75, 13.22], [-2.53, 7.13, 13.5], [2.53, 11.25, 14.22], [-2.53, 4.62, 14.5], [-1.26, 7.11, 14.79], [-3.79, 7.11, 14.79], [0.0, 14.07, 14.81], [0.0, 10.95, 15.42], [0.0, 13.78, 16.42], [0.0, 10.66, 17.04], [1.26, 9.37, 17.05], [3.79, 9.37, 17.05], [2.53, 11.86, 17.34], [-2.53, 5.24, 17.62], [2.53, 9.36, 18.34], [-2.53, 7.74, 18.63], [-1.26, 5.25, 18.91], [1.26, 13.5, 18.91], [0.0, 14.79, 18.93], [0.0, 9.66, 19.54], [0.0, 15.07, 20.55], [0.0, 9.95, 21.16], [1.26, 11.24, 21.17], [-1.26, 2.99, 21.17], [2.53, 8.75, 21.46], [-2.53, 7.13, 21.74], [2.53, 11.25, 22.46], [-2.53, 4.61, 22.74], [-1.26, 7.1, 23.02], [-3.8, 7.1, 23.03], [-0.01, 14.06, 23.04], [-0.07, 10.86, 23.76], [-0.02, 13.74, 24.63], [-0.05, 10.74, 25.38], [1.19, 9.4, 25.52], [3.79, 9.43, 25.5], [2.38, 11.84, 25.48], [-2.64, 5.2, 25.85], [2.49, 9.42, 26.74], [-2.47, 7.77, 27.13], [-1.28, 5.07, 27.0], [1.24, 13.45, 27.16], [-0.02, 14.82, 27.22], [0.03, 15.28, 28.73], [3.3, 9.46, 49.05], [2.85, 5.01, 48.89], [-1.2, 5.48, 49.08], [-3.72, 6.6, 48.78], [2.06, 13.15, 48.36], [3.22, 7.87, 48.02], [0.77, 6.56, 47.52], [-1.62, 12.21, 47.42], [0.22, 12.6, 47.26], [3.31, 5.82, 46.28], [-2.38, 5.12, 46.57], [2.15, 7.27, 46.29], [-1.66, 6.6, 45.13], [0.97, 6.19, 44.92], [-3.47, 7.04, 44.79], [4.06, 7.69, 44.48], [-0.15, 14.26, 44.14], [-1.47, 5.12, 43.94], [1.2, 12.02, 43.45], [1.29, 5.29, 43.28], [3.17, 5.4, 43.09], [1.25, 7.13, 42.33], [0.53, 14.51, 42.39], [-2.56, 4.41, 42.24], [-3.83, 7.77, 41.04], [1.42, 11.47, 40.86], [4.48, 8.26, 40.76], [1.92, 8.86, 40.37], [2.76, 7.18, 40.07], [-3.62, 6.29, 39.87], [-0.95, 13.19, 39.38], [1.67, 10.58, 39.21], [1.02, 6.57, 39.02], [1.63, 12.42, 38.25], [3.44, 7.43, 38.32], [0.35, 13.82, 38.17], [4.14, 8.94, 36.97], [-0.73, 12.64, 36.78], [2.33, 9.43, 36.69], [-2.76, 5.91, 36.29], [-1.92, 4.23, 36.0], [4.35, 7.46, 35.8], [1.96, 6.11, 35.31], [-0.5, 11.73, 35.12], [1.4, 11.85, 34.96], [-0.48, 13.61, 34.2], [1.34, 8.62, 34.26], [3.29, 6.73, 34.1], [-0.48, 6.06, 33.0], [2.26, 5.55, 32.64], [-2.25, 6.57, 32.81], [0.32, 15.45, 32.15], [1.04, 13.72, 31.92], [2.22, 8.7, 31.81], [2.3, 11.3, 31.19], [2.64, 4.79, 30.95], [-0.56, 13.18, 30.78], [2.41, 6.66, 30.12], [-2.95, 5.6, 30.37], [1.2, 8.12, 30.27], [0.77, 5.33, 49.05], [0.33, 0.89, 48.89], [1.33, 9.6, 49.08], [-1.19, 10.72, 48.78], [-0.47, 9.03, 48.36], [0.69, 3.75, 48.02], [3.3, 10.69, 47.52], [-4.14, 8.09, 47.42], [-2.31, 8.48, 47.26], [0.78, 1.7, 46.28], [0.15, 9.24, 46.57], [-0.38, 3.15, 46.29], [0.86, 10.72, 45.13], [3.5, 10.31, 44.92], [-0.94, 11.17, 44.79], [1.53, 3.57, 44.48], [-2.68, 10.14, 44.14], [1.06, 9.24, 43.94], [-1.33, 7.9, 43.45], [3.82, 9.41, 43.28], [0.64, 1.28, 43.09], [-1.28, 3.01, 42.33], [-2.0, 10.39, 42.39], [-0.03, 8.53, 42.24], [-1.3, 11.89, 41.04], [-1.11, 7.35, 40.86], [1.95, 4.14, 40.76], [-0.61, 4.74, 40.37], [0.23, 3.06, 40.07], [-1.09, 10.41, 39.87], [-3.48, 9.06, 39.38], [-0.86, 6.45, 39.21], [3.55, 10.69, 39.02], [-0.9, 8.3, 38.25], [0.91, 3.31, 38.32], [-2.18, 9.7, 38.17], [1.61, 4.81, 36.97], [-3.26, 8.51, 36.78], [-0.2, 5.31, 36.69], [-0.23, 10.03, 36.29], [0.61, 8.35, 36.0], [1.82, 3.33, 35.8], [-0.57, 1.99, 35.31], [-3.0, 7.63, 35.11], [-1.1, 7.73, 34.95], [-3.01, 9.5, 34.19], [-1.24, 4.47, 34.24], [0.76, 2.62, 34.09], [2.0, 10.21, 33.01], [-0.26, 1.52, 32.62], [0.21, 10.59, 32.77], [-2.27, 11.29, 32.07], [-1.57, 9.55, 31.74], [-0.42, 4.61, 31.67], [-0.1, 7.3, 31.37], [-0.01, 0.71, 30.92], [-3.21, 9.15, 30.59], [-0.32, 2.47, 29.95], [-0.55, 9.7, 30.2], [-1.52, 4.03, 30.17]], "largest_force_eV_per_A": 0.149}, "notes_on_the_results": {"warnings": ["In the joined cell, through much of the slab of TeO₂, some distances between neighbours have changed by about 0.3 Å beyond any strain, so it may no longer have the structure that is named."]}, "run_times": ["structure search with the learned potential PET-MAD and D3 (240 atoms): 950 s on 16 vCPUs (AMD EPYC).", "r²SCAN+rVV10 potentials and edges of a bulk crystal in our DFT code, 2 runs (12 to 24 atoms): 5 to 6 s each on 16 vCPUs (AMD EPYC).", "HSE06 band edges of a bulk crystal in our DFT code, 2 runs (12 to 24 atoms): 10 to 14 s each on 16 vCPUs (AMD EPYC).", "r²SCAN+rVV10 relaxation of a slab in our DFT code, 3 runs (120 to 240 atoms): 118 to 1,070 s each on 16 vCPUs (AMD EPYC, Intel Xeon).", "r²SCAN+rVV10 single point of a slab in our DFT code (240 atoms): 264 s on 60 vCPUs (Intel Xeon).", "r²SCAN+rVV10 single point of a slab in our DFT code, 2 runs (120 atoms): 136 to 335 s each on 16 vCPUs (AMD EPYC, Intel Xeon)."]}